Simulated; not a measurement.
{"material": "Fd-3m LaRh₂(111) on R-3c Al₂O₃(0001)", "family": "metals on semiconductors and insulators", "design": {"substrate": "Al2O3", "film": "LaRh2", "fit": 1}, "method": "One abrupt interface between two stoichiometric slabs in vacuum, at 0 K, with the film strained to the substrate. Indices are on the axes of each space group's standard setting. Each crystal was relaxed beforehand in r²SCAN+rVV10 in VASP. The learned potential PET-MAD ranked its faces and endings, and with D3 chose the arrangement, and but for magnetic metals and some other magnets set the film's thinning and inner displacements and each slab's far face, which DFT holds as they are. r²SCAN+rVV10 in our DFT code (PAW, 480 eV, dipole correction) relaxed up to 6 Å on each side of the interface, and the same atoms of each slab alone, for up to three pairs of endings. The values are those of the pair with the highest work of separation less the cost of its two cuts, which is the potential's less what the bare slabs gain in DFT. Band edges are those of the unstrained bulk crystals in HSE06, plus any spin–orbit shift from r²SCAN in VASP, lined up by the atoms' potentials in each slab's middle, and followed to the interface along any field there.", "check_against_measurements": {"summary": "The barriers were compared with published measurements on 249 pairs, whatever face was measured and with a pair's two barriers related by its measured gap, and were 0.45 eV off for electrons and 0.53 for holes (root mean square), with the largest misses on wide gaps. Their differences between two substrates under one metal beat predicting none, though for electrons only narrowly without the gaps of over 5 eV, but those between two metals on one substrate didn't: they were 0.44 eV off against 0.38, though 70% of those measured at 0.2 eV or more had the right sign. The works were compared with those of 62 pairs, mostly from liquid drops on ceramics or glass and then raised by 28% (the median by which the solid metals' calculated surface energies exceed their liquids' measured surface tensions), and were 0.76 J/m² too high on average, most of all on nitrides, SiC and diamond, and their differences were worse than predicting none (1.04 against 0.54 J/m²). The dipole is unchecked. Where two metals' barriers were calculated to differ by 0.65 eV or more, the measured difference was typically a third of that, so a ranking of metals is the calculation's, and may not hold in real contacts. The 25 electron barriers that were calculated at 0.6 eV or less, with 1.5 eV or more for holes, were 0.5 eV too low on average. About a fifth of the library was added after this comparison: most of its magnets, ordered alloys and semimetals, every crystal of over 24 atoms, and those with Pr, Nd or a noble gas. Eleven electron barriers with those metals, seven of them Cr's, were then 0.77 eV off, or 0.43 without Cr on BN, which was 2.2 eV too low. Three more were stopped unfinished.", "properties": {"electron barrier": {"bar": "missed, with an error in a change of substrate of 0.63 eV, against a bar of 0.40 and 1.31 for predicting no change", "least_change_taken_as_resolved": "0.65 eV"}, "hole barrier": {"bar": "missed, with an error in a change of substrate of 0.80 eV, against a bar of 0.40 and 1.71 for predicting no change", "least_change_taken_as_resolved": "0.8 eV"}}, "failed": {"a barrier's change between two metals on one substrate": "an error of 0.44 eV, against a bar of 0.40 and 0.38 for predicting no change", "work of separation": "an error in a change of 1.04 J/m², against a bar of 0.45 and 0.54 for predicting no change"}}, "known_limit": "Against measurements of liquid metals on crystals with a gap, this method's works of separation did worse than predicting no change. They are those of ideal, clean faces, and can be many times the measured ones, above all on diamond, SiC and nitrides. Our DFT code often warns that a k-mesh, which is shifted off Γ, lacks the crystal's symmetry. For 107 bulk crystals with that warning, the HSE06 gaps were within 0.1 eV of VASP's. Its effect on the slabs is untested.", "warnings": ["Nothing tests how far the two crystals would react in time, or whether this interface could be grown. Other faces, endings or oxygen contents can give very different values."], "caution": "Some of these results are doubtful; see the notes after them.", "substrate": {"formula": "Al2O3", "space_group": "R-3c", "lattice_lengths_A": [4.749, 4.749, 12.952], "face": "(0001)", "cells_in_the_ending": 1, "outer_planes_before_relaxing": "Al, O₃ at 0.8 Å, Al at 1.7 Å, Al at 2.2 Å", "on_the_relaxed_bare_face": "each element's outermost atom lies at a depth of 0.0 Å for Al and 0.2 Å for O", "hse06_gap_eV": 8.2, "r2scan_rvv10_gap_without_spin_orbit_coupling_eV": 7.18, "spin_orbit_coupling_included": false, "bare_ionisation_energy_eV": 7.6, "bare_electron_affinity_eV": -0.6}, "film": {"formula": "LaRh2", "space_group": "Fd-3m", "lattice_lengths_A": [7.628, 7.628, 7.628], "face": "(111)", "cells_in_the_ending": 1, "outer_planes_before_relaxing": "La, Rh₃ at 1.7 Å", "on_the_relaxed_bare_face": "each element's outermost atom lies at a depth of 0.0 Å for La and 1.4 Å for Rh", "note": "The lattice lengths are the unstrained crystal's, and the bare levels the strained film's.", "bare_work_function_eV": 2.03}, "fit": "3 cells of LaRh₂(111) on 4 of Al₂O₃(0001), with [1-21] along [1-210], in 78.1 Å² and 214 atoms; the film is strained by +1.7% and +1.7% in the plane and −1.4% along its normal", "values": {"electron_barrier_eV": 3.65, "hole_barrier_eV": 4.54, "work_of_separation_J_per_m2": 2.0, "shortest_distance_across_A": 2.57, "interface_dipole_eV": -1.03}, "standard_errors": {"work_of_separation_J_per_m2": 0.01, "electron_barrier_eV": 0.4, "hole_barrier_eV": 0.4, "interface_dipole_eV": 0.88, "shortest_distance_across_A": 0.14}, "definitions": {"electron_barrier_eV": "The substrate's conduction edge less the Fermi level.", "hole_barrier_eV": "The Fermi level less the substrate's valence edge.", "work_of_separation_J_per_m2": "The energy to part the interface into two relaxed slabs, with the film still strained.", "shortest_distance_across_A": "The shortest distance between an atom of the substrate and one of the film.", "interface_dipole_eV": "How far joining raises the film's levels against the substrate's, from where a common vacuum level puts them.", "standard_errors": "Rough allowances for tied endings, a field in a slab, charge in r²SCAN's bands or a semimetal's gap on the k-mesh. They aren't statistical, and leave out the method's own error."}, "search": ["the learned potential PET-MAD, with D3's dispersion, relaxed 32 placings of 2 pairs of endings, and has a work of separation of 2.07 J/m² for this one", "Al₂O₃ ends, before relaxing and in one cell of its face, in Al, O₃ at 0.8 Å, Al at 1.7 Å, Al at 2.2 Å", "LaRh₂ ends, before relaxing and in one cell of its face, in La, Rh₃ at 1.7 Å"], "other_endings": ["in the same DFT with LaRh₂ ending in Rh, La at 0.6 Å, Rh₃ at 2.2 Å, which ranks 0.01 J/m² behind: electron barrier 2.85 eV, hole barrier 5.34 eV, dipole +0.74 eV and work of separation 2.01 J/m², with a bare work function of 3.00 eV for LaRh₂ and Rh–O nearest across (its joined cell's furthest atom, of Al, moved 1.59 Å; less sure, for a rearranged joined cell)", "another pair of endings ties with the first, in this ranking or in the potential's alone, so its values could have come first"], "bonding": "shortest distance across 2.57 Å (La–O, the film's atom first); contacts within 1.17 times their covalent radii and 0.7 Å of both atoms' shortest: La–O 11.5 per nm² at 2.57–2.64 Å, Rh–Al 3.8 per nm² at 2.57 Å, La–Al 10.2 per nm² at 2.88–3.13 Å", "structure": {"cell_A": [[9.498, 0.0, 0.0], [-4.749, 8.226, 0.0], [0.0, 0.0, 43.2]], "symbols": "Al O O O Al Al O O O Al Al O O O Al Al O O O Al Al O O O Al Al O O O Al Al O O O Al Al O O O Al Al O O O Al Al O O O Al Al O O O Al Al O O O Al Al O O O Al Al O O O Al Al O O O Al Al O O O Al Al O O O Al Al O O O Al Al O O O Al Al O O O Al Al O O O Al Al O O O Al Al O O O Al Al O O O Al Al O O O Al Al O O O Al Al O O O Al Al O O O Al Al O O O Al Al O O O Al Al O O O Al Al O O O Al Rh La Rh Rh Rh La Rh La Rh Rh Rh La Rh La Rh Rh Rh La Rh La Rh Rh Rh La Rh La Rh Rh Rh La Rh La Rh Rh Rh La Rh La Rh Rh Rh La Rh La Rh Rh Rh La Rh La Rh Rh Rh La", "substrate_atoms": 160, "positions_from_the_learned_potential_A": [[0.0, 2.74, 6.83], [0.8, 1.27, 7.02], [0.87, 4.17, 7.02], [3.07, 2.78, 7.02], [2.37, 1.37, 7.9], [7.12, 4.11, 8.16], [1.64, 0.09, 9.17], [3.85, 1.37, 9.17], [1.63, 2.65, 9.16], [0.0, 2.74, 10.04], [2.37, 1.37, 10.5], [0.73, 4.0, 11.34], [-1.45, 2.74, 11.34], [0.73, 1.48, 11.34], [2.37, 4.11, 12.18], [0.0, 2.74, 12.66], [1.65, 2.85, 13.5], [-0.92, 4.11, 13.5], [4.02, 1.26, 13.5], [2.37, 1.37, 14.34], [0.0, 0.0, 14.82], [3.1, 2.63, 15.66], [0.92, 1.37, 15.66], [3.1, 0.11, 15.66], [-0.0, 2.74, 16.5], [2.37, 1.37, 16.98], [-0.73, 1.48, 17.82], [1.45, 2.74, 17.82], [-0.73, 4.0, 17.82], [2.36, 4.15, 18.68], [0.01, 2.73, 19.17], [0.77, 1.25, 19.99], [0.93, 4.13, 19.99], [3.22, 2.81, 20.05], [2.34, 1.33, 21.08], [0.0, 0.0, 21.19], [1.54, 0.03, 22.2], [3.93, 1.39, 22.12], [1.64, 2.7, 22.11], [0.06, 2.73, 22.89], [-2.37, 6.86, 6.83], [-1.57, 5.38, 7.02], [3.25, 0.06, 7.02], [0.7, 6.89, 7.02], [0.0, 5.48, 7.9], [4.75, 8.23, 8.16], [-0.74, 4.2, 9.17], [1.48, 5.48, 9.17], [-0.74, 6.76, 9.16], [-2.37, 6.85, 10.04], [-0.0, 5.48, 10.5], [-1.65, 8.11, 11.34], [-3.83, 6.85, 11.34], [-1.65, 5.6, 11.34], [-0.0, 8.23, 12.18], [-2.37, 6.85, 12.66], [-0.73, 6.97, 13.5], [-3.29, 8.23, 13.5], [1.65, 5.37, 13.5], [-0.0, 5.48, 14.34], [-2.37, 4.11, 14.82], [0.73, 6.74, 15.66], [-1.45, 5.48, 15.66], [0.73, 4.22, 15.66], [-2.37, 6.85, 16.5], [0.0, 5.48, 16.98], [-3.1, 5.6, 17.82], [-0.92, 6.85, 17.82], [-3.1, 8.11, 17.82], [-0.02, 8.19, 18.68], [-2.39, 6.85, 19.17], [-1.64, 5.35, 19.99], [-1.47, 8.22, 20.02], [0.71, 6.97, 19.99], [0.0, 5.48, 20.94], [-2.32, 4.12, 21.34], [-0.73, 4.18, 22.18], [1.5, 5.5, 22.18], [-0.76, 6.77, 22.18], [-2.41, 6.81, 22.89], [4.75, 2.74, 6.83], [5.55, 1.27, 7.02], [5.62, 4.17, 7.02], [7.82, 2.78, 7.02], [7.12, 1.37, 7.9], [2.37, 4.11, 8.16], [6.39, 0.09, 9.17], [8.6, 1.37, 9.17], [6.38, 2.65, 9.16], [4.75, 2.74, 10.04], [7.12, 1.37, 10.5], [5.48, 4.0, 11.34], [3.29, 2.74, 11.34], [5.48, 1.48, 11.34], [7.12, 4.11, 12.18], [4.75, 2.74, 12.66], [6.4, 2.85, 13.5], [3.83, 4.11, 13.5], [8.77, 1.26, 13.5], [7.12, 1.37, 14.34], [4.75, 0.0, 14.82], [7.85, 2.63, 15.66], [5.67, 1.37, 15.66], [7.85, 0.11, 15.66], [4.75, 2.74, 16.5], [7.12, 1.37, 16.98], [4.02, 1.48, 17.82], [6.2, 2.74, 17.82], [4.02, 4.0, 17.82], [-2.34, 4.11, 18.68], [4.75, 2.74, 18.94], [5.46, 1.39, 20.05], [5.57, 4.03, 20.05], [-1.64, 2.84, 20.02], [7.18, 1.36, 21.09], [-0.02, 8.18, 21.33], [6.34, 0.07, 22.11], [8.7, 1.32, 22.2], [6.33, 2.71, 22.12], [4.75, 2.74, 21.27], [2.38, 6.86, 6.83], [3.18, 5.38, 7.02], [8.0, 0.06, 7.02], [5.45, 6.89, 7.02], [4.75, 5.48, 7.9], [0.0, 8.23, 8.16], [4.01, 4.2, 9.17], [6.23, 5.48, 9.17], [4.01, 6.76, 9.16], [2.37, 6.85, 10.04], [4.75, 5.48, 10.5], [3.1, 8.11, 11.34], [0.92, 6.85, 11.34], [3.1, 5.6, 11.34], [4.75, 8.23, 12.18], [2.37, 6.85, 12.66], [4.02, 6.97, 13.5], [1.45, 8.23, 13.5], [6.4, 5.37, 13.5], [4.75, 5.48, 14.34], [2.37, 4.11, 14.82], [5.48, 6.74, 15.66], [3.29, 5.48, 15.66], [5.48, 4.22, 15.66], [2.37, 6.85, 16.5], [4.75, 5.48, 16.98], [1.65, 5.6, 17.82], [3.83, 6.85, 17.82], [1.65, 8.11, 17.82], [9.5, 0.0, 18.64], [2.38, 6.87, 19.17], [3.11, 5.39, 20.02], [8.03, 0.04, 19.99], [5.45, 6.94, 19.99], [4.74, 5.54, 21.08], [2.34, 4.15, 21.34], [3.99, 4.13, 22.12], [6.27, 5.46, 22.11], [4.01, 6.88, 22.2], [2.36, 6.92, 22.89], [-3.17, 5.52, 36.37], [3.16, 5.53, 36.12], [5.53, 1.44, 34.37], [5.52, 4.14, 34.37], [3.18, 2.78, 34.37], [3.16, 5.53, 32.75], [4.74, 2.78, 32.19], [-3.17, 5.53, 31.69], [3.96, 4.16, 30.03], [3.95, 6.89, 30.02], [6.33, 2.78, 30.02], [-3.18, 5.52, 28.39], [3.13, 5.56, 27.8], [4.75, 2.78, 27.42], [2.36, 6.89, 25.48], [2.37, 4.1, 25.78], [4.79, 5.49, 25.79], [4.7, 2.74, 24.16], [6.32, 0.04, 36.37], [3.16, 0.05, 36.12], [0.78, 4.18, 34.37], [0.77, 6.88, 34.37], [-1.57, 5.53, 34.37], [3.16, 0.04, 32.75], [-0.01, 5.53, 32.19], [6.33, 0.04, 31.69], [-0.79, 6.9, 30.03], [3.95, 1.41, 30.02], [1.58, 5.53, 30.02], [6.32, 0.05, 28.4], [-1.61, 8.22, 27.8], [-0.01, 5.53, 27.44], [2.36, 1.44, 25.78], [-2.38, 6.87, 25.48], [4.79, 0.04, 25.78], [0.0, 5.48, 24.25], [1.58, 2.78, 36.37], [-1.59, 2.79, 36.12], [-3.97, 6.92, 34.37], [0.77, 1.4, 34.37], [7.93, 0.04, 34.37], [-1.59, 2.79, 32.75], [-0.01, 0.04, 32.19], [1.58, 2.79, 31.69], [-0.79, 1.42, 30.03], [-0.8, 4.15, 30.02], [1.58, 0.04, 30.02], [1.6, 2.8, 28.39], [-1.54, 2.78, 27.8], [-0.01, 0.05, 27.47], [7.09, 4.17, 25.77], [7.09, 1.37, 25.78], [0.01, 2.76, 25.48], [-4.75, 8.22, 24.31]], "relaxed_positions_A": [[0.0, 2.74, 6.83], [0.8, 1.27, 7.02], [0.87, 4.17, 7.02], [3.07, 2.78, 7.02], [2.37, 1.37, 7.9], [7.12, 4.11, 8.16], [1.64, 0.09, 9.17], [3.85, 1.37, 9.17], [1.63, 2.65, 9.16], [0.0, 2.74, 10.04], [2.37, 1.37, 10.5], [0.73, 4.0, 11.34], [-1.45, 2.74, 11.34], [0.73, 1.48, 11.34], [2.37, 4.11, 12.18], [0.0, 2.74, 12.66], [1.65, 2.85, 13.5], [-0.92, 4.11, 13.5], [4.02, 1.26, 13.5], [2.37, 1.37, 14.34], [0.0, 0.0, 14.82], [3.1, 2.63, 15.66], [0.92, 1.37, 15.66], [3.1, 0.11, 15.66], [0.0, 2.74, 16.5], [2.37, 1.37, 16.98], [-0.73, 1.48, 17.82], [1.45, 2.74, 17.82], [-0.73, 4.0, 17.82], [2.36, 4.15, 18.69], [0.01, 2.73, 19.18], [0.77, 1.25, 19.99], [0.93, 4.13, 19.99], [3.22, 2.81, 20.04], [2.33, 1.33, 21.09], [0.0, 0.0, 21.21], [1.54, 0.04, 22.2], [3.93, 1.39, 22.13], [1.63, 2.71, 22.1], [0.06, 2.73, 22.9], [-2.37, 6.86, 6.83], [-1.57, 5.38, 7.02], [3.25, 0.06, 7.02], [0.7, 6.89, 7.02], [0.0, 5.48, 7.9], [4.75, 8.23, 8.16], [-0.74, 4.2, 9.17], [1.48, 5.48, 9.17], [-0.74, 6.76, 9.16], [-2.37, 6.85, 10.04], [-0.0, 5.48, 10.5], [-1.65, 8.11, 11.34], [-3.83, 6.85, 11.34], [-1.65, 5.6, 11.34], [0.0, 8.23, 12.18], [-2.37, 6.85, 12.66], [-0.73, 6.97, 13.5], [-3.29, 8.23, 13.5], [1.65, 5.37, 13.5], [0.0, 5.48, 14.34], [-2.37, 4.11, 14.82], [0.73, 6.74, 15.66], [-1.45, 5.48, 15.66], [0.73, 4.22, 15.66], [-2.37, 6.85, 16.5], [0.0, 5.48, 16.98], [-3.1, 5.6, 17.82], [-0.92, 6.85, 17.82], [-3.1, 8.11, 17.82], [-0.02, 8.2, 18.69], [-2.39, 6.86, 19.18], [-1.64, 5.35, 19.99], [-1.47, 8.23, 20.02], [0.71, 6.97, 19.99], [0.0, 5.49, 20.96], [-2.32, 4.12, 21.34], [-0.73, 4.18, 22.19], [1.49, 5.51, 22.19], [-0.76, 6.77, 22.19], [-2.42, 6.81, 22.9], [4.75, 2.74, 6.83], [5.55, 1.27, 7.02], [5.62, 4.17, 7.02], [7.82, 2.78, 7.02], [7.12, 1.37, 7.9], [2.37, 4.11, 8.16], [6.39, 0.09, 9.17], [8.6, 1.37, 9.17], [6.38, 2.65, 9.16], [4.75, 2.74, 10.04], [7.12, 1.37, 10.5], [5.48, 4.0, 11.34], [3.29, 2.74, 11.34], [5.48, 1.48, 11.34], [7.12, 4.11, 12.18], [4.75, 2.74, 12.66], [6.4, 2.85, 13.5], [3.83, 4.11, 13.5], [8.77, 1.26, 13.5], [7.12, 1.37, 14.34], [4.75, 0.0, 14.82], [7.85, 2.63, 15.66], [5.67, 1.37, 15.66], [7.85, 0.11, 15.66], [4.75, 2.74, 16.5], [7.12, 1.37, 16.98], [4.02, 1.48, 17.82], [6.2, 2.74, 17.82], [4.02, 4.0, 17.82], [-2.34, 4.11, 18.69], [4.75, 2.74, 18.94], [5.46, 1.39, 20.05], [5.57, 4.03, 20.04], [-1.64, 2.84, 20.02], [7.18, 1.36, 21.09], [-0.02, 8.18, 21.35], [6.34, 0.06, 22.1], [8.7, 1.32, 22.2], [6.34, 2.71, 22.12], [4.75, 2.74, 21.29], [2.38, 6.86, 6.83], [3.18, 5.38, 7.02], [8.0, 0.06, 7.02], [5.45, 6.89, 7.02], [4.75, 5.48, 7.9], [0.0, 8.23, 8.16], [4.01, 4.2, 9.17], [6.23, 5.48, 9.17], [4.01, 6.76, 9.16], [2.37, 6.85, 10.04], [4.75, 5.48, 10.5], [3.1, 8.11, 11.34], [0.92, 6.85, 11.34], [3.1, 5.6, 11.34], [4.75, 8.23, 12.18], [2.37, 6.85, 12.66], [4.02, 6.97, 13.5], [1.45, 8.23, 13.5], [6.4, 5.37, 13.5], [4.75, 5.48, 14.34], [2.37, 4.11, 14.82], [5.48, 6.74, 15.66], [3.29, 5.48, 15.66], [5.48, 4.22, 15.66], [2.37, 6.85, 16.5], [4.75, 5.48, 16.98], [1.65, 5.6, 17.82], [3.83, 6.85, 17.82], [1.65, 8.11, 17.82], [9.5, 0.0, 18.65], [2.38, 6.87, 19.18], [3.11, 5.39, 20.02], [8.03, 0.04, 19.99], [5.45, 6.94, 19.99], [4.74, 5.54, 21.09], [2.34, 4.16, 21.34], [3.99, 4.14, 22.12], [6.27, 5.46, 22.1], [4.01, 6.88, 22.2], [2.36, 6.92, 22.9], [-3.19, 5.46, 36.34], [3.14, 5.47, 36.08], [5.51, 1.38, 34.33], [5.5, 4.08, 34.33], [3.16, 2.72, 34.33], [3.14, 5.47, 32.71], [4.72, 2.72, 32.15], [-3.19, 5.47, 31.65], [3.94, 4.1, 29.99], [3.93, 6.83, 29.98], [6.31, 2.72, 29.98], [-3.19, 5.45, 28.39], [3.12, 5.51, 27.79], [4.74, 2.74, 27.36], [2.37, 6.84, 25.46], [2.36, 4.08, 25.76], [4.78, 5.49, 25.77], [4.75, 2.76, 24.17], [6.31, -0.02, 36.34], [3.14, -0.01, 36.08], [0.76, 4.12, 34.33], [0.75, 6.82, 34.33], [-1.59, 5.47, 34.33], [3.14, -0.02, 32.71], [-0.03, 5.47, 32.15], [6.31, -0.02, 31.65], [-0.81, 6.84, 29.99], [3.93, 1.35, 29.98], [1.56, 5.47, 29.98], [6.3, 0.0, 28.39], [-1.63, 8.16, 27.79], [-0.01, 5.48, 27.44], [2.36, 1.41, 25.77], [-2.38, 6.86, 25.46], [4.78, 0.01, 25.77], [0.0, 5.49, 24.28], [1.56, 2.72, 36.34], [-1.6, 2.73, 36.08], [-3.98, 6.86, 34.33], [0.75, 1.34, 34.33], [7.91, -0.02, 34.33], [-1.61, 2.72, 32.71], [-0.03, -0.02, 32.15], [1.56, 2.72, 31.65], [-0.81, 1.36, 29.99], [-0.81, 4.09, 29.98], [1.56, -0.02, 29.98], [1.59, 2.73, 28.39], [-1.55, 2.72, 27.79], [-0.02, -0.01, 27.47], [7.1, 4.14, 25.76], [7.09, 1.34, 25.77], [-0.02, 2.73, 25.46], [-4.75, 8.24, 24.34]], "largest_force_eV_per_A": 0.057}, "notes_on_the_results": {"warnings": ["The joined cell has rearranged, moving an atom of Al in Al₂O₃ by 1.7 Å, and another search could end elsewhere."]}, "run_times": ["structure search with the learned potential PET-MAD and D3 (214 atoms): 684 s on 16 vCPUs (Intel Xeon).", "r²SCAN+rVV10 potentials and edges of a bulk crystal in our DFT code (10 atoms): 8 s on 16 vCPUs (AMD EPYC).", "HSE06 band edges of a bulk crystal in our DFT code (10 atoms): 20 s on 16 vCPUs (Intel Xeon).", "r²SCAN+rVV10 relaxation of a slab in our DFT code, 2 runs (160 to 214 atoms): 83 to 397 s each on 16 vCPUs (AMD EPYC).", "r²SCAN+rVV10 single point of a slab in our DFT code, 2 runs (160 to 214 atoms): 319 to 467 s each on 16 vCPUs (AMD EPYC, Intel Xeon).", "r²SCAN+rVV10 relaxation of a slab in our DFT code, 3 runs (54 to 214 atoms): 435 to 2,102 s each on 16 vCPUs (AMD EPYC, Intel Xeon).", "r²SCAN+rVV10 single point of a slab in our DFT code, 3 runs (54 to 214 atoms): 264 to 1,330 s each on 16 vCPUs (AMD EPYC)."]}